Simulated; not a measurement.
{"film": "amorphous In–Ga oxide (In:Ga = 1:5)", "defect": "an oxygen vacancy", "series": "Oxygen vacancies in amorphous In–Ga oxide (In:Ga = 1:5), from site to site", "method": "Plane-wave PAW DFT in our DFT code, at the one k-point (¼, ¼, ¼) and at the film's own fixed lattice. r²SCAN found the structures, with the middle of a smooth cutoff at 330 eV in the searches and then at 540 eV. HSE06, DD-PBE0 and HISS are single points at those structures, at 510 eV. DD-PBE0 has 1/ε∞ = 0.298 of exact exchange, by the film's calculated ε∞, and HISS is a double range-separated hybrid. An even number of electrons was relaxed without spin, and then tested for a lower magnetic state in r²SCAN, but in the hybrids only at saddles with a narrow gap. \"HSE06, relaxed\" is no single point, but has each structure converged again in HSE06. At each charge DFT relaxed starting structures about the site, and for a full shell that stayed there a learned potential proposed more. The lowest form at the site was taken, which needn't be the lowest in the cell. Where hops were searched, it then settled, step by step, into any lower minimum that it reaches with its electrons kept, either over less than 0.2 eV or, if that minimum is no hop away, by a way no higher than its lowest hop. Values are for the settled form unless they say otherwise. A vacancy lies at that O site of the perfect film which is left over when all O are matched to those by the least movement, so it can move while trapped electrons stay on some of the same metals. An ionised one often settles at another site, and its main level then includes that move. Annealing, which wasn't done, would let an ionised one find lower sites and the glass close up further about it, and so raise its levels. A hop moves an O or H by over 1.5 Å to another site, or changes what an H is bonded to. It keeps any trapped electrons at every minimum and saddle on its way, and in r²SCAN has a barrier back of at least 0.15 eV. Its barrier is r²SCAN's highest saddle over the start, with no zero-point energy or correction for images. Where it has several, those within 0.1 eV of that one were tested too, and some lower ones, as where its prefactor is large. Its rate adds the waiting time over any of them that lengthens the wait by a quarter or more in some method. An untested one may still be the slowest. A rate is along that one way, and counts no time in any minimum but the start. A hop's end may fall further. A single hop may be undone, so these aren't the activation energies of diffusion. Climbing-image nudged elastic bands (NEBs) ran towards the likeliest neighbouring minima. A saddle was sought at each hump, and any that converged was relaxed down both sides, until saddles, or NEBs with no hump, joined the two ends, or a few rounds had run. The lowest hops found are given, with each sort of end in turn. Rates are from harmonic transition-state theory with quantum modes and no thermal expansion, times Skodje and Truhlar's tunnelling factor for a parabolic barrier. A prefactor is one saddle's rate divided by exp(−barrier/kT), so it includes the zero-point energy, which the barrier leaves out. Every method's rate has r²SCAN's prefactor, in which any other mode within 15 cm⁻¹ of zero counts as 15. The modes are the whole cell's, at the lower cutoff. Structures and charges are r²SCAN's. In, Ga and Zn count as bonded to O within 2.65, 2.35 and 2.5 Å, and to H within 2.45, 2.2 and 2.25. A bond to O is broken or made if it passes that by 0.15 Å on both sides. Coordinates are in Å from the O, the vacant site, the H or the middle of two H.", "film's_making": "The film is modelled by 8 cubic, periodic and stoichiometric cells of 180 atoms, with no surface and no hydrogen of their own. A learned potential cooled each from a melt, at 10 K/ps from 1,900 to 700 K, at no pressure. r²SCAN relaxed the cells to zero pressure, though a cube keeps a shear stress of about 1 GPa, and aged them: it put a vacancy (neutral, and +2) or a proton at each O, or a hydride beside each metal atom, relaxed, undid that and relaxed again, and kept any form that was over 0.04 eV lower with no O–O or metal–metal bond. A wider search can still find lower ones. A sputtered or ALD film isn't made so, and its structure may differ.", "known_errors": "At 34 sites r²SCAN's search was repeated with twice the effort and another seed. Of their 50 lowest barriers, 37 stayed within 0.05 eV. The rest moved by a median of 24%, and three several-fold, mostly as the defect began in another form. At the full cutoff and with opposite finite differences, 12 hops' r²SCAN prefactors moved by 0.08 of a decade (root mean square; 20%), but the harmonic approximation itself wasn't tested. Converged again in cells eight times as large, in r²SCAN at the lower cutoff, 61 barriers moved by 0.10 eV (root mean square; 12% of their mean), and most where the defect rearranges the film widely. Nine more had saddles whose filled level lay over r²SCAN's conduction edge or within 0.3 eV of it, and at least four of those ionised. Even with their electrons kept at the defect, the nine fell by 25% on average (17% in HSE06 at those structures), and two by over 75%. At the same structures, 31 r²SCAN barriers differed in VASP by 0.05 eV (root mean square; 6%). Against the RPA at the same structures, 36 barriers of defects with H were on average 12% lower in r²SCAN, and 7 to 8% in HSE06 and DD-PBE0, while HISS's scattered by 12%. For 24 of bare vacancies, the root mean square difference was 5% in HSE06 and DD-PBE0, 10% in r²SCAN and 14% in HISS. ", "lab_check": "We found no measured barrier or rate that is known to be this defect's, so these values are unchecked. Models of films' anneals and transistors' drift that were built on like calculations have missed their tests against measurements.", "cell": {"atoms": "In12 Ga60 O108", "side_Å": 12.96, "film's_density_g/cm³": 5.5}, "site": "cell 5, site 147 (Ga3), an O that was chosen at random, apart from its cell's others", "charges": [{"charge": "+2", "start": {"vacant_O_site_in_the_perfect_film,_which_isn't_the_chosen_one": {"its_metals_(and_how_many_O_each_has)": "Ga at 1.85 Å (5 O), Ga at 1.87 Å (4 O), Ga at 1.98 Å (5 O)", "Bader_charge_e": -1.33, "electron's_potential_energy_over_the_mean_at_O_eV": 0.51}}, "search": "23 relaxations at neighbouring places, 33 NEBs and 35 saddles, after pooling with another search in this cell", "hops": [{"hop": "the vacancy moves", "saddles_on_the_way": 3, "film's_change": {"furthest_move": "O by 1.56 Å", "move_over_0.5_Å": "6 O and 5 Ga", "bonds_broken": "3 In–O and 5 Ga–O", "bonds_made": "10 Ga–O"}, "saddle": {"its_unstable_mode_moves_most": "O", "moving_O's_metals": "Ga at 1.88 Å (4 O), Ga at 1.89 Å (4 O), Ga at 2.12 Å (5 O)", "atoms_within_3.5_Å_of_the_moving_O_xyz": "O 0.00 0.00 0.00; Ga -1.66 -0.90 0.04; Ga 0.88 -0.13 1.67; Ga -0.98 1.84 0.35; O -0.14 1.42 2.11; O -2.31 0.59 -0.96; Ga 1.75 -0.89 -1.76; O 0.11 -1.73 2.23; O 2.79 0.36 -0.80; O 0.55 -0.23 -2.96; O 0.39 3.09 -0.07; O -1.70 -2.48 -0.84; In -1.37 0.38 -2.94; O -2.72 -1.40 1.49; O 2.60 0.23 2.28; O -0.79 2.38 -2.44", "imaginary_wavenumber_cm⁻¹": 120}, "end": {"metals_about_the_emptied_site": "InGa2"}, "end_over_the_start_eV": {"r²SCAN": -0.35, "HSE06": -0.42, "DD-PBE0": -0.44, "HISS": -0.49, "HSE06, relaxed": -0.42}, "barrier_eV": {"r²SCAN": 0.54, "HSE06": 0.6, "DD-PBE0": 0.66, "HISS": 0.78, "HSE06, relaxed": 0.6}, "barrier's_range_across_methods": {"eV": 0.24, "percent_of_their_mean": 38}, "zero-point_change_eV": -0.05, "rates": {"100 °C": {"prefactor_THz": 11.0, "log10_of_the_rate_per_second": {"r²SCAN": 5.8, "HSE06": 4.9, "DD-PBE0": 4.1, "HISS": 2.5, "HSE06, relaxed": 4.9}, "range_in_decades": 3.3}, "250 °C": {"prefactor_THz": 8.7, "log10_of_the_rate_per_second": {"r²SCAN": 7.8, "HSE06": 7.1, "DD-PBE0": 6.6, "HISS": 5.4, "HSE06, relaxed": 7.2}, "range_in_decades": 2.4}, "400 °C": {"prefactor_THz": 7.9, "log10_of_the_rate_per_second": {"r²SCAN": 8.9, "HSE06": 8.4, "DD-PBE0": 8.0, "HISS": 7.0, "HSE06, relaxed": 8.4}, "range_in_decades": 1.8}}}, {"hop": "the vacancy moves", "saddles_on_the_way": 2, "at_the_highest": "a rearrangement on the way", "film's_change": {"furthest_move": "O by 1.53 Å", "move_over_0.5_Å": "3 O", "bonds_broken": "1 In–O and 5 Ga–O", "bonds_made": "1 In–O and 3 Ga–O"}, "saddle": {"its_unstable_mode_moves_most": "O", "moving_O's_metals": "Ga at 1.82 Å (4 O), In at 2.10 Å (6 O)", "atoms_within_3.5_Å_of_the_moving_O_xyz": "O 0.00 0.00 0.00; Ga -1.26 0.71 1.10; In 1.55 -0.20 -1.41; Ga 0.84 2.29 0.24; Ga -0.80 -2.41 -0.56; O -2.34 -1.27 -0.28; O -0.23 2.17 1.76; O 2.39 1.61 -0.44; Ga 1.84 -1.76 1.52; O -0.41 2.74 -1.13; O 2.60 -1.59 -0.20; O -1.99 -0.47 2.28; O 2.32 0.06 2.01; O 0.44 -2.31 -1.98; O 0.44 -3.12 0.66; O -2.69 1.75 0.49; O 0.89 0.91 -3.08; O -1.83 0.45 -2.78; Ga -0.61 1.89 -2.79; O 0.56 -1.77 2.95", "imaginary_wavenumber_cm⁻¹": 154}, "end": {"metals_about_the_emptied_site": "InGa2"}, "end_over_the_start_eV": {"r²SCAN": 0.31, "HSE06": 0.33, "DD-PBE0": 0.35, "HISS": 0.33, "HSE06, relaxed": 0.34}, "barrier_eV": {"r²SCAN": 0.54, "HSE06": 0.57, "DD-PBE0": 0.6, "HISS": 0.61, "HSE06, relaxed": 0.58}, "barrier's_range_across_methods": {"eV": 0.07, "percent_of_their_mean": 12}, "zero-point_change_eV": -0.05, "rates": {"100 °C": {"prefactor_THz": 14.0, "log10_of_the_rate_per_second": {"r²SCAN": 5.9, "HSE06": 5.4, "DD-PBE0": 5.0, "HISS": 4.9, "HSE06, relaxed": 5.3}, "range_in_decades": 0.9}, "250 °C": {"prefactor_THz": 12.0, "log10_of_the_rate_per_second": {"r²SCAN": 7.9, "HSE06": 7.5, "DD-PBE0": 7.3, "HISS": 7.2, "HSE06, relaxed": 7.5}, "range_in_decades": 0.7}, "400 °C": {"prefactor_THz": 11.0, "log10_of_the_rate_per_second": {"r²SCAN": 9.0, "HSE06": 8.7, "DD-PBE0": 8.5, "HISS": 8.5, "HSE06, relaxed": 8.7}, "range_in_decades": 0.5}}}, {"hop": "the vacancy moves", "saddles_on_the_way": 2, "film's_change": {"furthest_move": "O by 2.59 Å", "move_over_0.5_Å": "4 O and 2 Ga", "bonds_broken": "3 In–O and 3 Ga–O", "bonds_made": "1 In–O and 6 Ga–O"}, "saddle": {"its_unstable_mode_moves_most": "O", "moving_O's_metals": "Ga at 1.82 Å (4 O), Ga at 2.03 Å (5 O)", "atoms_within_3.5_Å_of_the_moving_O_xyz": "O 0.00 0.00 0.00; Ga -1.21 1.16 0.71; Ga 0.85 -1.45 -1.13; Ga 1.76 1.39 -1.14; O 2.41 -0.32 -0.89; O 0.12 -0.84 -2.71; In -1.73 -2.34 0.58; O -0.28 -2.89 -0.65; O -2.29 1.78 -0.65; O -0.31 2.62 1.46; O 0.20 0.47 3.07; O 0.57 2.17 -2.27; O -2.51 0.56 1.97; Ga 1.25 1.81 2.40; O 2.00 -1.96 1.69; O -0.72 -2.17 2.46; O 2.81 0.74 1.76; Ga 3.22 -0.83 0.73; O -2.66 -1.50 -1.52", "imaginary_wavenumber_cm⁻¹": 168}, "end": {"metals_about_the_emptied_site": "InGa2"}, "end_over_the_start_eV": {"r²SCAN": 0.4, "HSE06": 0.36, "DD-PBE0": 0.33, "HISS": 0.31, "HSE06, relaxed": 0.35}, "barrier_eV": {"r²SCAN": 1.44, "HSE06": 1.56, "DD-PBE0": 1.62, "HISS": 1.77, "HSE06, relaxed": 1.56}, "barrier's_range_across_methods": {"eV": 0.33, "percent_of_their_mean": 21}, "zero-point_change_eV": -0.05, "rates": {"100 °C": {"prefactor_THz": 20.0, "log10_of_the_rate_per_second": {"r²SCAN": -6.1, "HSE06": -7.7, "DD-PBE0": -8.5, "HISS": -10.6, "HSE06, relaxed": -7.7}, "range_in_decades": 4.5}, "250 °C": {"prefactor_THz": 16.0, "log10_of_the_rate_per_second": {"r²SCAN": -0.7, "HSE06": -1.8, "DD-PBE0": -2.4, "HISS": -3.9, "HSE06, relaxed": -1.8}, "range_in_decades": 3.2}, "400 °C": {"prefactor_THz": 15.0, "log10_of_the_rate_per_second": {"r²SCAN": 2.4, "HSE06": 1.5, "DD-PBE0": 1.1, "HISS": -0.1, "HSE06, relaxed": 1.5}, "range_in_decades": 2.5}}}]}, {"charge": "0", "start": {"vacant_O_site_in_the_perfect_film": {"its_metals_(and_how_many_O_each_has)": "Ga at 1.85 Å (4 O), Ga at 1.90 Å (5 O), Ga at 1.91 Å (5 O)", "Bader_charge_e": -1.32, "electron's_potential_energy_over_the_mean_at_O_eV": -0.59}, "trapped_electrons": {"of_the_highest_filled_level": "Ga with 3 O has 17% (and gains 0.61 e), Ga with 3 O has 16% (and gains 0.66 e)", "closest_of_those_metals": "Ga–Ga at 2.47 Å, against 3.17 in the perfect film"}}, "search": "16 relaxations at neighbouring places, 25 NEBs and 28 saddles", "ionising": "It can give electrons to the conduction band. In r²SCAN the lowest such way found has its top 0.94 eV over the start. That is only an upper bound, and has no rate, since the band lies well over its true edge at this k-point. That way is lower than any hop that was found at this charge, so in r²SCAN it would probably ionise first.", "hops": [{"hop": "the vacancy moves", "saddles_on_the_way": 2, "at_the_highest": "a rearrangement on the way", "film's_change": {"furthest_move": "O by 2.99 Å", "move_over_0.5_Å": "1 O and 1 Ga", "bonds_broken": "2 Ga–O", "bonds_made": "3 Ga–O"}, "saddle": {"its_unstable_mode_moves_most": "O", "moving_O's_metals": "Ga at 1.86 Å (4 O), Ga at 1.96 Å (4 O), Ga at 2.05 Å (5 O)", "atoms_within_3.5_Å_of_the_moving_O_xyz": "O 0.00 0.00 0.00; Ga -1.19 1.40 0.28; Ga 1.25 0.15 -1.49; Ga 0.32 -1.01 1.76; Ga -1.66 -1.79 -0.17; O 0.04 -0.84 -2.49; O 0.04 2.59 1.03; O 2.78 -0.41 -0.57; O 1.30 -2.50 1.01; O 0.08 0.45 2.96; O -1.97 2.11 -1.24; O -2.46 1.32 1.55; O -2.68 -1.01 -1.53; O 2.66 1.20 1.65; O -0.71 -3.08 -1.21", "imaginary_wavenumber_cm⁻¹": 202}, "end": {"trapped_electrons": {"of_the_highest_filled_level": "Ga with 3 O has 37% (and gains 0.96 e), Ga with 4 O has 6% (and gains 0.16 e)", "closest_of_those_metals": "Ga–Ga at 3.23 Å, against 3.40 in the perfect film"}, "metals_about_the_emptied_site": "Ga4"}, "end_over_the_start_eV": {"r²SCAN": -0.48, "HSE06": -0.49, "DD-PBE0": -0.48, "HISS": -0.46, "HSE06, relaxed": -0.49}, "barrier_eV": {"r²SCAN": 1.27, "HSE06": 1.51, "DD-PBE0": 1.68, "HISS": 1.95, "HSE06, relaxed": 1.53}, "barrier's_range_across_methods": {"eV": 0.67, "percent_of_their_mean": 42}, "zero-point_change_eV": -0.09, "rates": {"100 °C": {"prefactor_THz": 230.0, "log10_of_the_rate_per_second": {"HSE06": -6.0, "DD-PBE0": -8.3, "HISS": -12.0, "HSE06, relaxed": -6.3}, "range_in_decades": 5.9}, "250 °C": {"prefactor_THz": 160.0, "log10_of_the_rate_per_second": {"HSE06": -0.3, "DD-PBE0": -2.0, "HISS": -4.6, "HSE06, relaxed": -0.5}, "range_in_decades": 4.2}, "400 °C": {"prefactor_THz": 140.0, "log10_of_the_rate_per_second": {"HSE06": 2.8, "DD-PBE0": 1.6, "HISS": -0.5, "HSE06, relaxed": 2.7}, "range_in_decades": 3.3}}, "notes": ["At the saddle, in r²SCAN, the highest filled level lies over the conduction edge or within 0.3 eV of it, so in a larger cell the band may take its electrons."]}]}], "note_on_the_runs": "A run of rough relaxations has up to four, with the time of all and the steps of the longest.", "run_times": ["rough r²SCAN relaxations of a search, in our DFT code, 11 runs (179 atoms): 343 to 2,456 s each on 4 vCPUs (AMD EPYC, Intel Xeon).", "rough r²SCAN bands, with their saddles and descents, in our DFT code, 30 runs (179 atoms): 110 to 2,648 s each on 8 vCPUs (AMD EPYC, Intel Xeon).", "rough r²SCAN bands, with their saddles and descents, in our DFT code, 28 runs (179 atoms): 257 to 5,710 s each on 4 vCPUs (AMD EPYC, Intel Xeon).", "a rough r²SCAN saddle and its descents, in our DFT code, 5 runs (179 atoms): 455 to 570 s each on 4 vCPUs (AMD EPYC 9755).", "r²SCAN saddle search and single point, in our DFT code, 5 runs (179 atoms): 400 to 918 s each on 8 vCPUs (AMD EPYC 9755, Intel Xeon).", "single points in HSE06, DD-PBE0, HISS, with the search for lower states, in our DFT code, 8 runs (179 atoms): 39 to 257 s each on one H100.", "HSE06 saddle search and single point, in our DFT code, 4 runs (179 atoms): 28 to 42 s each on one H100.", "r²SCAN relaxation and single point, in our DFT code, 4 runs (179 atoms): 317 to 463 s each on 8 vCPUs (AMD EPYC, AMD EPYC 9755, Intel Xeon).", "HSE06 relaxation and single point, in our DFT code, 4 runs (179 atoms): 23 to 34 s each on one H100.", "the whole cell's rough r²SCAN force constants, by finite differences, in our DFT code, 8 runs (179 atoms): 186 to 264 s each on one H100.", "single points in r²SCAN, HSE06, DD-PBE0, HISS, with the search for lower states, in our DFT code, 4 runs (179 atoms): 41 to 92 s each on one H100."]}